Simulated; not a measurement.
{"material": "P6₃/mmc Dy(0001) on F-43m GaSb(110)", "family": "metals on semiconductors and insulators", "design": {"substrate": "GaSb", "film": "Dy", "fit": 1}, "method": "One abrupt interface between two stoichiometric slabs in vacuum, at 0 K, with the film strained to the substrate. Indices are on the axes of each space group's standard setting. Each crystal was relaxed beforehand in r²SCAN+rVV10 in VASP. The learned potential PET-MAD ranked its faces and endings, and with D3 chose the arrangement, and but for magnetic metals and some other magnets set the film's thinning and inner displacements and each slab's far face, which DFT holds as they are. r²SCAN+rVV10 in our DFT code (PAW, 480 eV, dipole correction) relaxed up to 6 Å on each side of the interface, and the same atoms of each slab alone, for up to three pairs of endings. The values are those of the pair with the highest work of separation less the cost of its two cuts, which is the potential's less what the bare slabs gain in DFT. Band edges are those of the unstrained bulk crystals in HSE06, plus any spin–orbit shift from r²SCAN in VASP, lined up by the atoms' potentials in each slab's middle, and followed to the interface along any field there.", "check_against_measurements": {"summary": "The barriers were compared with published measurements on 249 pairs, whatever face was measured and with a pair's two barriers related by its measured gap, and were 0.45 eV off for electrons and 0.53 for holes (root mean square), with the largest misses on wide gaps. Their differences between two substrates under one metal beat predicting none, though for electrons only narrowly without the gaps of over 5 eV, but those between two metals on one substrate didn't: they were 0.44 eV off against 0.38, though 70% of those measured at 0.2 eV or more had the right sign. The works were compared with those of 62 pairs, mostly from liquid drops on ceramics or glass and then raised by 28% (the median by which the solid metals' calculated surface energies exceed their liquids' measured surface tensions), and were 0.76 J/m² too high on average, most of all on nitrides, SiC and diamond, and their differences were worse than predicting none (1.04 against 0.54 J/m²). The dipole is unchecked. Where two metals' barriers were calculated to differ by 0.65 eV or more, the measured difference was typically a third of that, so a ranking of metals is the calculation's, and may not hold in real contacts. The 25 electron barriers that were calculated at 0.6 eV or less, with 1.5 eV or more for holes, were 0.5 eV too low on average. About a fifth of the library was added after this comparison: most of its magnets, ordered alloys and semimetals, every crystal of over 24 atoms, and those with Pr, Nd or a noble gas. Eleven electron barriers with those metals, seven of them Cr's, were then 0.77 eV off, or 0.43 without Cr on BN, which was 2.2 eV too low. Three more were stopped unfinished.", "properties": {"electron barrier": {"bar": "missed, with an error in a change of substrate of 0.63 eV, against a bar of 0.40 and 1.31 for predicting no change", "least_change_taken_as_resolved": "0.65 eV"}, "hole barrier": {"bar": "missed, with an error in a change of substrate of 0.80 eV, against a bar of 0.40 and 1.71 for predicting no change", "least_change_taken_as_resolved": "0.8 eV"}}, "failed": {"a barrier's change between two metals on one substrate": "an error of 0.44 eV, against a bar of 0.40 and 0.38 for predicting no change", "work of separation": "an error in a change of 1.04 J/m², against a bar of 0.45 and 0.54 for predicting no change"}}, "known_limit": "Against measurements of liquid metals on crystals with a gap, this method's works of separation did worse than predicting no change. They are those of ideal, clean faces, and can be many times the measured ones, above all on diamond, SiC and nitrides. Where our DFT code holds a lanthanide's 4f shell in the core, it uses pslibrary's PAW files with an added f projector. That projector was set by agreement with VASP, so a repeat in VASP isn't wholly independent. Our DFT code often warns that a k-mesh, which is shifted off Γ, lacks the crystal's symmetry. For 107 bulk crystals with that warning, the HSE06 gaps were within 0.1 eV of VASP's. Its effect on the slabs is untested.", "warnings": ["The 4f electrons of Dy are held in the core, as for a trivalent atom, by pslibrary's PAW files with an added f projector that was set by agreement with VASP.", "Nothing tests how far the two crystals would react in time, or whether this interface could be grown. Other faces, endings or oxygen contents can give very different values."], "substrate": {"formula": "GaSb", "space_group": "F-43m", "lattice_lengths_A": [6.11, 6.11, 6.11], "face": "(110)", "cells_in_the_ending": 1, "outer_planes_before_relaxing": "GaSb, GaSb at 2.2 Å", "on_the_relaxed_bare_face": "each element's outermost atom lies at a depth of 0.0 Å for Sb and 0.8 Å for Ga", "hse06_gap_eV": 0.61, "r2scan_rvv10_gap_without_spin_orbit_coupling_eV": 0.49, "spin_orbit_coupling_included": true, "bare_ionisation_energy_eV": 4.56, "bare_electron_affinity_eV": 3.94}, "film": {"formula": "Dy", "space_group": "P6_3/mmc", "lattice_lengths_A": [3.62, 3.62, 5.563], "face": "(0001)", "cells_in_the_ending": 1, "outer_planes_before_relaxing": "Dy, Dy at 2.8 Å", "note": "The lattice lengths are the unstrained crystal's, and the bare levels the strained film's.", "bare_work_function_eV": 3.39}, "fit": "12 cells of Dy(0001) on 5 of GaSb(110), with [1-210] along [1-11], in 132.0 Å² and 170 atoms; the film is strained by −0.5% and −2.5% in the plane and +1.3% along its normal", "values": {"electron_barrier_eV": 0.31, "hole_barrier_eV": 0.3, "work_of_separation_J_per_m2": 2.13, "shortest_distance_across_A": 2.84, "interface_dipole_eV": -0.87}, "standard_errors": {}, "definitions": {"electron_barrier_eV": "The substrate's conduction edge less the Fermi level.", "hole_barrier_eV": "The Fermi level less the substrate's valence edge.", "work_of_separation_J_per_m2": "The energy to part the interface into two relaxed slabs, with the film still strained.", "shortest_distance_across_A": "The shortest distance between an atom of the substrate and one of the film.", "interface_dipole_eV": "How far joining raises the film's levels against the substrate's, from where a common vacuum level puts them."}, "search": ["the learned potential PET-MAD, with D3's dispersion, relaxed 32 placings, and has a work of separation of 2.06 J/m² for this one", "GaSb ends, before relaxing and in one cell of its face, in GaSb, GaSb at 2.2 Å", "Dy ends, before relaxing and in one cell of its face, in Dy, Dy at 2.8 Å", "the potential has no spin, and was given Y in place of Dy"], "other_endings": [], "bonding": "shortest distance across 2.84 Å (Dy–Ga, the film's atom first); contacts within 1.17 times their covalent radii and 0.7 Å of both atoms' shortest: Dy–Ga 13.6 per nm² at 2.84–3.54 Å, Dy–Sb 13.6 per nm² at 2.94–3.58 Å", "structure": {"cell_A": [[-8.64, 6.11, 0.0], [-4.32, -12.219, 0.0], [0.0, 0.0, 50.4]], "symbols": "Ga Sb Ga Sb Ga Sb Ga Sb Ga Sb Ga Sb Ga Sb Ga Sb Ga Sb Ga Sb Ga Sb Ga Sb Ga Sb Ga Sb Ga Sb Ga Sb Ga Sb Ga Sb Ga Sb Ga Sb Ga Sb Ga Sb Ga Sb Ga Sb Ga Sb Ga Sb Ga Sb Ga Sb Ga Sb Ga Sb Ga Sb Ga Sb Ga Sb Ga Sb Ga Sb Ga Sb Ga Sb Ga Sb Ga Sb Ga Sb Ga Sb Ga Sb Ga Sb Ga Sb Ga Sb Ga Sb Ga Sb Ga Sb Ga Sb Ga Sb Ga Sb Ga Sb Ga Sb Ga Sb Ga Sb Dy Dy Dy Dy Dy Dy Dy Dy Dy Dy Dy Dy Dy Dy Dy Dy Dy Dy Dy Dy Dy Dy Dy Dy Dy Dy Dy Dy Dy Dy Dy Dy Dy Dy Dy Dy Dy Dy Dy Dy Dy Dy Dy Dy Dy Dy Dy Dy Dy Dy Dy Dy Dy Dy Dy Dy Dy Dy Dy Dy", "substrate_atoms": 110, "positions_from_the_learned_potential_A": [[-4.33, -5.65, 8.12], [-6.49, -4.37, 7.34], [-6.48, -3.08, 9.68], [-4.32, -1.54, 9.8], [-8.64, -6.1, 11.95], [-6.48, -4.56, 11.91], [-6.48, -3.05, 14.09], [-8.64, -1.53, 14.09], [-8.64, -6.11, 16.25], [-6.48, -4.58, 16.25], [-6.48, -3.05, 18.41], [-8.64, -1.53, 18.41], [-8.64, -6.11, 20.57], [-6.48, -4.58, 20.57], [-6.48, -3.05, 22.73], [-8.64, -1.53, 22.73], [-8.67, -6.14, 24.93], [-6.46, -4.66, 24.84], [-6.41, -2.93, 26.78], [-8.68, -1.64, 26.81], [-7.95, -6.14, 29.49], [-6.33, -3.81, 29.25], [-4.33, 0.46, 8.12], [-6.49, 1.74, 7.34], [-6.48, 3.03, 9.68], [-8.64, -7.65, 9.8], [-8.64, 0.01, 11.95], [-6.48, 1.55, 11.91], [-6.48, 3.05, 14.09], [-8.64, 4.58, 14.09], [-8.64, 0.0, 16.25], [-6.48, 1.53, 16.25], [-6.48, 3.05, 18.41], [-8.64, 4.58, 18.41], [-8.64, 0.0, 20.57], [-6.48, 1.53, 20.57], [-6.48, 3.05, 22.73], [-8.64, 4.58, 22.73], [-8.64, 0.09, 24.83], [-6.45, 1.57, 24.93], [-6.49, 3.07, 27.15], [-8.68, 4.56, 27.13], [-8.62, -0.87, 29.26], [-6.85, 1.32, 29.21], [-8.65, 0.46, 8.12], [-2.17, -4.37, 7.34], [-2.16, -3.08, 9.68], [-8.64, 4.57, 9.8], [-4.32, -6.1, 11.95], [-2.16, -4.56, 11.91], [-2.16, -3.05, 14.09], [-4.32, -1.53, 14.09], [-4.32, -6.11, 16.25], [-2.16, -4.58, 16.25], [-2.16, -3.05, 18.41], [-4.32, -1.53, 18.41], [-4.32, -6.11, 20.57], [-2.16, -4.58, 20.57], [-2.16, -3.05, 22.73], [-4.32, -1.53, 22.73], [-4.29, -6.14, 24.9], [-2.18, -4.56, 24.9], [-2.16, -3.15, 27.15], [-4.25, -1.45, 27.05], [-4.82, -6.16, 29.43], [-1.94, -4.95, 29.22], [-4.33, -11.76, 8.12], [-6.49, -10.48, 7.34], [-6.48, -9.19, 9.68], [-4.32, -7.65, 9.8], [-4.32, 0.01, 11.95], [-6.48, -10.67, 11.91], [-6.48, -9.16, 14.09], [-8.64, -7.64, 14.09], [-4.32, 0.0, 16.25], [-2.16, 1.53, 16.25], [-6.48, -9.16, 18.41], [-8.64, -7.64, 18.41], [-4.32, 0.0, 20.57], [-2.16, 1.53, 20.57], [-6.48, -9.16, 22.73], [-8.64, -7.64, 22.73], [-4.29, 0.03, 24.86], [-6.47, -10.67, 24.89], [-6.5, -9.08, 26.99], [-8.63, -7.52, 27.22], [-4.36, -0.11, 29.35], [-6.56, -10.54, 29.22], [-8.65, -5.65, 8.12], [-10.81, -4.37, 7.34], [-10.8, -3.08, 9.68], [-8.64, -1.54, 9.8], [-4.32, -12.2, 11.95], [-10.8, -4.56, 11.91], [-10.8, -3.05, 14.09], [-4.32, -7.64, 14.09], [0.0, 0.0, 16.25], [-10.8, -4.58, 16.25], [-10.8, -3.05, 18.41], [-4.32, -7.64, 18.41], [0.0, 0.0, 20.57], [-10.8, -4.58, 20.57], [-10.8, -3.05, 22.73], [-4.32, -7.64, 22.73], [-0.03, -0.03, 24.9], [-10.85, -4.62, 24.87], [-10.86, -3.1, 27.01], [-4.34, -7.56, 27.16], [-0.12, -0.16, 29.39], [-10.81, -4.53, 29.27], [-3.01, -3.62, 43.06], [-4.19, -5.3, 40.29], [-3.0, -3.63, 37.39], [-4.15, -5.36, 34.5], [-3.28, -3.66, 31.55], [-3.37, -7.18, 43.06], [-4.55, -8.87, 40.29], [-3.36, -7.19, 37.39], [-4.58, -8.81, 34.47], [-3.16, -7.25, 31.52], [-12.37, -4.64, 43.06], [-0.59, -0.21, 40.29], [-12.36, -4.65, 37.39], [-0.53, -0.29, 34.51], [-3.89, -10.73, 31.75], [-8.41, 4.02, 43.06], [-9.59, 2.33, 40.29], [-8.4, 4.01, 37.39], [-9.67, 2.37, 34.45], [-8.42, 3.7, 31.31], [-8.77, 0.45, 43.06], [-9.95, -1.23, 40.29], [-8.76, 0.44, 37.39], [-9.93, -1.28, 34.49], [-8.77, 0.48, 31.78], [-9.13, -3.11, 43.06], [-10.31, -4.79, 40.29], [-9.12, -3.12, 37.39], [-10.29, -4.75, 34.49], [-8.98, -3.21, 31.36], [-9.49, -6.68, 43.06], [-6.35, 3.86, 40.29], [-9.48, -6.68, 37.39], [-6.41, 3.79, 34.45], [-9.7, -6.65, 31.75], [-5.53, 1.98, 43.06], [-6.71, 0.3, 40.29], [-5.52, 1.97, 37.39], [-6.67, 0.31, 34.5], [-5.26, 1.94, 31.68], [-5.89, -1.58, 43.06], [-7.07, -3.27, 40.29], [-5.88, -1.59, 37.39], [-7.06, -3.24, 34.47], [-5.99, -1.49, 31.45], [-6.25, -5.15, 43.06], [-7.43, -6.83, 40.29], [-6.24, -5.16, 37.39], [-7.52, -6.88, 34.58], [-6.31, -5.3, 31.85], [-6.61, -8.71, 43.06], [-3.47, 1.82, 40.29], [-6.6, -8.72, 37.39], [-3.36, 1.81, 34.48], [-6.57, -8.48, 31.52], [-2.65, -0.06, 43.06], [-3.83, -1.74, 40.29], [-2.64, -0.07, 37.39], [-3.89, -1.75, 34.47], [-2.52, -0.22, 31.67]], "relaxed_positions_A": [[-4.33, -5.65, 8.12], [-6.49, -4.37, 7.34], [-6.48, -3.08, 9.68], [-4.32, -1.54, 9.8], [-8.64, -6.1, 11.95], [-6.48, -4.56, 11.91], [-6.48, -3.05, 14.09], [-8.64, -1.53, 14.09], [-8.64, -6.11, 16.25], [-6.48, -4.58, 16.25], [-6.48, -3.05, 18.41], [-8.64, -1.53, 18.41], [-8.64, -6.11, 20.57], [-6.48, -4.58, 20.57], [-6.48, -3.05, 22.73], [-8.64, -1.53, 22.73], [-8.67, -6.17, 24.97], [-6.47, -4.67, 24.84], [-6.38, -2.99, 26.82], [-8.65, -1.68, 26.79], [-7.74, -6.14, 29.48], [-6.21, -3.62, 29.38], [-4.33, 0.46, 8.12], [-6.49, 1.74, 7.34], [-6.48, 3.03, 9.68], [-8.64, -7.65, 9.8], [-8.64, 0.01, 11.95], [-6.48, 1.55, 11.91], [-6.48, 3.05, 14.09], [-8.64, 4.58, 14.09], [-8.64, 0.0, 16.25], [-6.48, 1.53, 16.25], [-6.48, 3.05, 18.41], [-8.64, 4.58, 18.41], [-8.64, 0.0, 20.57], [-6.48, 1.53, 20.57], [-6.48, 3.05, 22.73], [-8.64, 4.58, 22.73], [-8.62, 0.07, 24.84], [-6.44, 1.58, 24.93], [-6.49, 3.02, 27.19], [-8.64, 4.58, 27.12], [-8.65, -0.93, 29.26], [-6.81, 1.19, 29.19], [-8.65, 0.46, 8.12], [-2.17, -4.37, 7.34], [-2.16, -3.08, 9.68], [-8.64, 4.57, 9.8], [-4.32, -6.1, 11.95], [-2.16, -4.56, 11.91], [-2.16, -3.05, 14.09], [-4.32, -1.53, 14.09], [-4.32, -6.11, 16.25], [-2.16, -4.58, 16.25], [-2.16, -3.05, 18.41], [-4.32, -1.53, 18.41], [-4.32, -6.11, 20.57], [-2.16, -4.58, 20.57], [-2.16, -3.05, 22.73], [-4.32, -1.53, 22.73], [-4.3, -6.14, 24.91], [-2.16, -4.58, 24.88], [-2.12, -3.12, 27.09], [-4.23, -1.47, 26.97], [-5.1, -6.2, 29.45], [-1.8, -4.82, 29.18], [-4.33, -11.76, 8.12], [-6.49, -10.48, 7.34], [-6.48, -9.19, 9.68], [-4.32, -7.65, 9.8], [-4.32, 0.01, 11.95], [-6.48, -10.67, 11.91], [-6.48, -9.16, 14.09], [-8.64, -7.64, 14.09], [-4.32, 0.0, 16.25], [-2.16, 1.53, 16.25], [-6.48, -9.16, 18.41], [-8.64, -7.64, 18.41], [-4.32, 0.0, 20.57], [-2.16, 1.53, 20.57], [-6.48, -9.16, 22.73], [-8.64, -7.64, 22.73], [-4.27, 0.05, 24.84], [-6.46, -10.65, 24.9], [-6.51, -9.1, 27.05], [-8.65, -7.54, 27.29], [-4.31, -0.28, 29.33], [-6.61, -10.57, 29.29], [-8.65, -5.65, 8.12], [-10.81, -4.37, 7.34], [-10.8, -3.08, 9.68], [-8.64, -1.54, 9.8], [-4.32, -12.2, 11.95], [-10.8, -4.56, 11.91], [-10.8, -3.05, 14.09], [-4.32, -7.64, 14.09], [0.0, 0.0, 16.25], [-10.8, -4.58, 16.25], [-10.8, -3.05, 18.41], [-4.32, -7.64, 18.41], [0.0, 0.0, 20.57], [-10.8, -4.58, 20.57], [-10.8, -3.05, 22.73], [-4.32, -7.64, 22.73], [-0.03, -0.03, 24.9], [-10.84, -4.64, 24.85], [-10.88, -3.07, 26.94], [-4.36, -7.54, 27.18], [-0.07, -0.11, 29.36], [-10.96, -4.29, 29.27], [-3.02, -3.66, 42.81], [-4.2, -5.34, 40.04], [-3.02, -3.66, 37.14], [-4.11, -5.42, 34.34], [-3.43, -3.75, 31.38], [-3.38, -7.22, 42.81], [-4.56, -8.9, 40.04], [-3.38, -7.23, 37.14], [-4.57, -8.76, 34.28], [-3.02, -7.43, 30.98], [-12.38, -4.67, 42.81], [-0.6, -0.25, 40.04], [-12.38, -4.68, 37.14], [-0.53, -0.31, 34.45], [-3.94, -10.79, 31.75], [-8.42, 3.98, 42.81], [-9.6, 2.3, 40.04], [-8.42, 3.97, 37.14], [-9.7, 2.39, 34.27], [-8.47, 3.55, 31.05], [-8.78, 0.42, 42.81], [-9.96, -1.27, 40.04], [-8.78, 0.41, 37.14], [-9.97, -1.34, 34.26], [-8.82, 0.43, 31.75], [-9.14, -3.15, 42.81], [-10.32, -4.83, 40.04], [-9.14, -3.16, 37.14], [-10.26, -4.79, 34.3], [-8.91, -3.32, 31.28], [-9.5, -6.71, 42.81], [-6.36, 3.83, 40.04], [-9.5, -6.72, 37.14], [-6.46, 3.78, 34.19], [-9.82, -6.68, 31.42], [-5.54, 1.94, 42.81], [-6.72, 0.26, 40.04], [-5.54, 1.94, 37.14], [-6.68, 0.32, 34.39], [-5.18, 1.96, 31.58], [-5.9, -1.62, 42.81], [-7.08, -3.3, 40.04], [-5.9, -1.63, 37.14], [-7.07, -3.22, 34.36], [-5.97, -1.41, 31.52], [-6.26, -5.18, 42.81], [-7.44, -6.87, 40.04], [-6.26, -5.19, 37.14], [-7.59, -6.95, 34.44], [-6.39, -5.34, 31.91], [-6.62, -8.75, 42.81], [-3.48, 1.79, 40.04], [-6.62, -8.76, 37.14], [-3.33, 1.77, 34.34], [-6.54, -8.45, 31.45], [-2.66, -0.09, 42.81], [-3.84, -1.77, 40.04], [-2.66, -0.1, 37.14], [-3.93, -1.82, 34.34], [-2.52, -0.35, 31.69]], "largest_force_eV_per_A": 0.057}, "run_times": ["structure search with the learned potential PET-MAD and D3 (170 atoms): 266 s on 16 vCPUs (AMD EPYC).", "r²SCAN+rVV10 potentials and edges of a bulk crystal in our DFT code (2 atoms): 4 s on 16 vCPUs (AMD EPYC).", "HSE06 band edges of a bulk crystal in our DFT code (2 atoms): 8 s on 16 vCPUs (AMD EPYC).", "r²SCAN+rVV10 relaxation of a slab in our DFT code, 3 runs (60 to 170 atoms): 46 to 1,893 s each on 16 vCPUs (Intel Xeon).", "r²SCAN+rVV10 single point of a slab in our DFT code (170 atoms): 666 s on 60 vCPUs (Intel Xeon).", "r²SCAN+rVV10 single point of a slab in our DFT code, 2 runs (60 to 110 atoms): 57 to 332 s each on 16 vCPUs (Intel Xeon)."]}